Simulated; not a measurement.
{"series": "The (11-20) films of Os (hcp)", "what_changes": "the thickness", "about": "These values are gathered from the members' own records, and the series may have further members that aren't given here. A pair of members is compared in the methods that have both. The methods disagree on it if two put it in opposite orders, each by more than any stated margin, and it's otherwise too close to tell if one is within that margin. Signs are counted likewise. A percentage is null where the mean size is within the margin. Agreement between methods doesn't show that they're right.", "quantities": [{"quantity": "the ballistic conductance per area along [0001], in 1/(fΩ m²)", "methods_and_checks": ["Plane-wave DFT in VASP, for perfect, free-standing cuts through the crystal, relaxed in r²SCAN in their shortest repeat, and scaled to each other method's lattice. PBEsol+SOC has spin–orbit coupling. Sizes are nominal. The ballistic conductance counts the open channels at 300 K, and isn't a resistivity. It hasn't been checked against measurements."], "members": [{"member": "0.41 nm, of Os6", "note": "It has moments in r²SCAN, unlike the bulk in these runs. r²SCAN tends to overestimate a metal's moments, so they may be too large or spurious. The methods differ by over half on the largest moment, which is part of their spread. In r²SCAN two starts ended in different states of the spins, and this is the lowest that we found.", "r²SCAN": 0.745, "PBEsol": 1.56, "RPBE": 1.5, "PBEsol+SOC": 1.37}, {"member": "0.69 nm, of Os10", "r²SCAN": 1.33, "PBEsol": 1.32, "RPBE": 1.29, "PBEsol+SOC": 1.02}, {"member": "1.10 nm, of Os16", "note": "The density hadn't fully settled in the relaxation's last step, so the structure and the moments that are listed with it are less sure. It has moments in r²SCAN, unlike the bulk in these runs. r²SCAN tends to overestimate a metal's moments, so they may be too large or spurious. The methods differ by over half on the largest moment, which is part of their spread.", "r²SCAN": 1.01, "PBEsol": 1.08, "RPBE": 1.08, "PBEsol+SOC": 0.655}, {"member": "1.78 nm, of Os26", "note": "The density hadn't fully settled in the relaxation's last step, so the structure and the moments that are listed with it are less sure. It has moments in r²SCAN, unlike the bulk in these runs. r²SCAN tends to overestimate a metal's moments, so they may be too large or spurious. The methods differ by over half on the largest moment, which is part of their spread.", "r²SCAN": 0.958, "PBEsol": 0.979, "RPBE": 0.989, "PBEsol+SOC": 0.771}, {"member": "3.01 nm, of Os44", "note": "It has moments in r²SCAN, unlike the bulk in these runs. r²SCAN tends to overestimate a metal's moments, so they may be too large or spurious. The methods differ by over half on the largest moment, which is part of their spread.", "r²SCAN": 0.952, "PBEsol": 1.03, "RPBE": 0.997, "PBEsol+SOC": 0.829}], "agreement": {"margin": 0.04, "all methods": {"on_each_member's_sign": {"agree": 5, "disagree": 0}, "on_each_pair's_order": {"agree": 3, "disagree": 6, "too_close_to_tell": 1}}, "PBEsol against r²SCAN": {"on_each_member's_sign": {"agree": 5, "disagree": 0}, "on_each_pair's_order": {"agree": 5, "disagree": 4, "too_close_to_tell": 1}, "mean_difference": 0.195, "mean_absolute_difference_as_percent_of_the_mean_size": 19.9, "mean_absolute_difference_in_changes_between_members_as_percent_of_their_mean_size": 139.0}, "RPBE against r²SCAN": {"on_each_member's_sign": {"agree": 5, "disagree": 0}, "on_each_pair's_order": {"agree": 5, "disagree": 4, "too_close_to_tell": 1}, "mean_difference": 0.172, "mean_absolute_difference_as_percent_of_the_mean_size": 18.8, "mean_absolute_difference_in_changes_between_members_as_percent_of_their_mean_size": 132.7}, "PBEsol+SOC against r²SCAN": {"on_each_member's_sign": {"agree": 5, "disagree": 0}, "on_each_pair's_order": {"agree": 3, "disagree": 6, "too_close_to_tell": 1}, "mean_difference": -0.07, "mean_absolute_difference_as_percent_of_the_mean_size": 32.0, "mean_absolute_difference_in_changes_between_members_as_percent_of_their_mean_size": 174.8}}}, {"quantity": "the ballistic conductance per area along [1-100], in 1/(fΩ m²)", "methods_and_checks": ["Plane-wave DFT in VASP, for perfect, free-standing cuts through the crystal, relaxed in r²SCAN in their shortest repeat, and scaled to each other method's lattice. PBEsol+SOC has spin–orbit coupling. Sizes are nominal. The ballistic conductance counts the open channels at 300 K, and isn't a resistivity. It hasn't been checked against measurements."], "members": [{"member": "0.41 nm, of Os6", "note": "It has moments in r²SCAN, unlike the bulk in these runs. r²SCAN tends to overestimate a metal's moments, so they may be too large or spurious. The methods differ by over half on the largest moment, which is part of their spread. In r²SCAN two starts ended in different states of the spins, and this is the lowest that we found.", "r²SCAN": 0.628, "PBEsol": 1.04, "RPBE": 1.0, "PBEsol+SOC": 0.793}, {"member": "0.69 nm, of Os10", "r²SCAN": 0.955, "PBEsol": 0.967, "RPBE": 0.944, "PBEsol+SOC": 0.66}, {"member": "1.10 nm, of Os16", "note": "The density hadn't fully settled in the relaxation's last step, so the structure and the moments that are listed with it are less sure. It has moments in r²SCAN, unlike the bulk in these runs. r²SCAN tends to overestimate a metal's moments, so they may be too large or spurious. The methods differ by over half on the largest moment, which is part of their spread.", "r²SCAN": 0.701, "PBEsol": 0.736, "RPBE": 0.722, "PBEsol+SOC": 0.51}, {"member": "1.78 nm, of Os26", "note": "The density hadn't fully settled in the relaxation's last step, so the structure and the moments that are listed with it are less sure. It has moments in r²SCAN, unlike the bulk in these runs. r²SCAN tends to overestimate a metal's moments, so they may be too large or spurious. The methods differ by over half on the largest moment, which is part of their spread.", "r²SCAN": 0.615, "PBEsol": 0.637, "RPBE": 0.636, "PBEsol+SOC": 0.491}, {"member": "3.01 nm, of Os44", "note": "It has moments in r²SCAN, unlike the bulk in these runs. r²SCAN tends to overestimate a metal's moments, so they may be too large or spurious. The methods differ by over half on the largest moment, which is part of their spread.", "r²SCAN": 0.617, "PBEsol": 0.665, "RPBE": 0.633, "PBEsol+SOC": 0.535}], "agreement": {"margin": 0.03, "all methods": {"on_each_member's_sign": {"agree": 5, "disagree": 0}, "on_each_pair's_order": {"agree": 3, "disagree": 2, "too_close_to_tell": 5}}, "PBEsol against r²SCAN": {"on_each_member's_sign": {"agree": 5, "disagree": 0}, "on_each_pair's_order": {"agree": 5, "disagree": 2, "too_close_to_tell": 3}, "mean_difference": 0.106, "mean_absolute_difference_as_percent_of_the_mean_size": 15.0, "mean_absolute_difference_in_changes_between_members_as_percent_of_their_mean_size": 108.1}, "RPBE against r²SCAN": {"on_each_member's_sign": {"agree": 5, "disagree": 0}, "on_each_pair's_order": {"agree": 5, "disagree": 2, "too_close_to_tell": 3}, "mean_difference": 0.0838, "mean_absolute_difference_as_percent_of_the_mean_size": 12.5, "mean_absolute_difference_in_changes_between_members_as_percent_of_their_mean_size": 100.9}, "PBEsol+SOC against r²SCAN": {"on_each_member's_sign": {"agree": 5, "disagree": 0}, "on_each_pair's_order": {"agree": 3, "disagree": 2, "too_close_to_tell": 5}, "mean_difference": -0.105, "mean_absolute_difference_as_percent_of_the_mean_size": 24.4, "mean_absolute_difference_in_changes_between_members_as_percent_of_their_mean_size": 134.7}}}, {"quantity": "the excess energy over the bulk and any surplus element, for the nominal surface, as a mean of both faces, in J/m²", "methods_and_checks": ["Plane-wave DFT in VASP, for perfect, free-standing cuts through the crystal, relaxed in r²SCAN in their shortest repeat, and scaled to each other method's lattice. PBEsol+SOC has spin–orbit coupling. Sizes are nominal. The ballistic conductance counts the open channels at 300 K, and isn't a resistivity. It hasn't been checked against measurements."], "members": [{"member": "0.41 nm, of Os6", "note": "It has moments in r²SCAN, unlike the bulk in these runs. r²SCAN tends to overestimate a metal's moments, so they may be too large or spurious. The methods differ by over half on the largest moment, which is part of their spread. In r²SCAN two starts ended in different states of the spins, and this is the lowest that we found.", "r²SCAN": 3.91, "PBEsol": 4.18, "RPBE": 3.44}, {"member": "0.69 nm, of Os10", "r²SCAN": 4.26, "PBEsol": 4.48, "RPBE": 3.73}, {"member": "1.10 nm, of Os16", "note": "The density hadn't fully settled in the relaxation's last step, so the structure and the moments that are listed with it are less sure. It has moments in r²SCAN, unlike the bulk in these runs. r²SCAN tends to overestimate a metal's moments, so they may be too large or spurious. The methods differ by over half on the largest moment, which is part of their spread.", "r²SCAN": 4.39, "PBEsol": 4.62, "RPBE": 3.87}, {"member": "1.78 nm, of Os26", "note": "The density hadn't fully settled in the relaxation's last step, so the structure and the moments that are listed with it are less sure. It has moments in r²SCAN, unlike the bulk in these runs. r²SCAN tends to overestimate a metal's moments, so they may be too large or spurious. The methods differ by over half on the largest moment, which is part of their spread.", "r²SCAN": 4.37, "PBEsol": 4.6, "RPBE": 3.85}, {"member": "3.01 nm, of Os44", "note": "It has moments in r²SCAN, unlike the bulk in these runs. r²SCAN tends to overestimate a metal's moments, so they may be too large or spurious. The methods differ by over half on the largest moment, which is part of their spread.", "r²SCAN": 4.37, "PBEsol": 4.61, "RPBE": 3.86}], "agreement": {"margin": 0.03, "all methods": {"on_each_member's_sign": {"agree": 5, "disagree": 0}, "on_each_pair's_order": {"agree": 7, "disagree": 0, "too_close_to_tell": 3}}, "PBEsol against r²SCAN": {"on_each_member's_sign": {"agree": 5, "disagree": 0}, "on_each_pair's_order": {"agree": 7, "disagree": 0, "too_close_to_tell": 3}, "mean_difference": 0.238, "mean_absolute_difference_as_percent_of_the_mean_size": 5.6, "mean_absolute_difference_in_changes_between_members_as_percent_of_their_mean_size": 10.3}, "RPBE against r²SCAN": {"on_each_member's_sign": {"agree": 5, "disagree": 0}, "on_each_pair's_order": {"agree": 7, "disagree": 0, "too_close_to_tell": 3}, "mean_difference": -0.51, "mean_absolute_difference_as_percent_of_the_mean_size": 12.0, "mean_absolute_difference_in_changes_between_members_as_percent_of_their_mean_size": 12.1}}}]}